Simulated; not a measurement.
{"formula": "V5Rh6Si", "space_group": "Immm", "property": "altermagnetism and spin splitting", "method": {"name": "r²SCAN", "program": "dft", "known_error": "Its classing of a given order agreed with a second analysis for all 137 antiferromagnets in our tests, so it is as sure as the calculated order and structure."}, "notes": ["In the calculated order, spins are opposed in all of the V1–V3 pairs at 2.60 Å and in none of the V3–V3 pairs at 3.32 Å. An element's sites are numbered as they come in the structure. The real crystal's pattern can be another.", "The remaining notes are on the crystal's structure and ground state.", "r²SCAN can give a metal moments that are too large, or that the real one lacks, and can choose the wrong order."], "structure": {"cell": {"a": 3.99, "b": 6.927, "c": 11.631}, "sites": [["V", "2a", 0, 0, 0], ["V", "4i", 0, 0, 0.3075], ["V", "4j", 0.5, 0, 0.1428], ["Rh", "4h", 0, 0.2095, 0.5], ["Rh", "8l", 0, 0.276, 0.1678], ["Si", "2d", 0.5, 0, 0.5]], "relaxed_in": "r²SCAN", "starting_structure": "a guess, made by putting other elements into another crystal's structure, and relaxing or resizing it with learned potentials"}, "values": {"is_altermagnet": false, "largest_spin_moment_within_a_sphere_μB": 1.26}, "ground_state": {"method": "r²SCAN", "program": "dft", "energy_above_hull_meV_per_atom": 0, "magnetic_order": "antiferromagnetic"}, "notes_on_the_results": {"notes": ["It isn't an altermagnet, since a translation takes one spin's atoms to the other's, which makes the two spins' bands the same at every k-point. None of the orders that were searched is one."]}}